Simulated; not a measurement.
{"property": "how strain changes a point defect's energies", "host": "germanium", "formula": "Ge", "defect": "Bi on a site of Ge paired with Bi on a site of Ge", "symbol": "Bi_Ge–Bi_Ge", "method": "Plane-wave PAW DFT, in a supercell of 256 sites with one k-point away from Γ, Gaussian smearing of 0.01 eV and no symmetry, at 0 K and without vibrations, dispersion or spin–orbit coupling. Each charge starts from its own lowest site, structure and spin, which a search of many sites, rebonded shapes and random moves had found in r²SCAN and HSE06, without strain and with an older build. HSE06 relaxed the atoms to 0.005 eV/Å without strain, and to 0.01 at each strain of the series. DD-r²SCAN and r²SCAN each moved the atoms again, without strain. Each method has its own lattice and elastic constants, and its cutoff's middle is 390 eV in HSE06, 450 eV in DD-r²SCAN and 450 eV in r²SCAN. DD-r²SCAN is a dielectric-dependent global hybrid on r²SCAN, whose 5.8% of exact exchange is the inverse of r²SCAN's optical permittivity. Each relaxed cell was searched for lower electronic states. A strained one starts from the unstrained structure and magnetic order, so another form may come lower under strain. Dipoles come from the stress less the perfect supercell's, averaged over the defect's own symmetry. Charged formation energies have Kumagai and Oba's correction, with r²SCAN's static permittivity and its slope in the strain. Their dipoles take the band edge's own slope, in place of the program's estimated offset.", "known_error": "Against measurements, and as a share of their mean size, HSE06 missed the volumes of 12 dopants in Si, Ge, GaAs and diamond by 20% on average, the pressure shifts of 16 levels in Si, Ge, GaAs and InP by 19%, and the traceless dipoles of 6 defects in Si and diamond by 26%, with every clear sign right. Most of those levels' shifts are largely the band's own. No other host was checked, and so no oxide or nitride.", "definitions": "Strain and stress are positive in tension. The conventional cell's a lies along x and its b in the plane of x and y, and tensors are listed as xx, yy, zz, yz, xz and xy. The elastic dipole is minus the formation energy's slope in the strain, with the atoms' chemical potentials fixed. The relaxation volume is that energy's slope in the pressure, where 1 Å³ is 6.24 meV/GPa. It's the crystal's change of volume at a fixed number of sites. An atom's listed neighbours are only its nearest, and may leave out bonds that are over about a tenth longer. A charged defect's values depend on where its electrons go, and have the Fermi level tied to the valence band's top unless they name the conduction band. Where a strain splits either edge, dipoles and slopes take its mean, while the series takes the highest valence state and the lowest conduction one. Germanium's gap and conduction edge are taken at L, as in the real crystal, though a method can put Γ lower. Under biaxial strain the crystal is a film on the named plane with a free face, and under uniaxial stress a bar along the named direction with free sides, both by linear elasticity. Slopes are for the printed orientation under each equivalent plane or direction. The series takes at each sign the one that lowers the energy most, as if the defect could turn. Each charge is oriented and turned by itself, so the difference of two charges' printed slopes needn't be a level's.", "notes": ["In this host relaxation volumes, and the slopes that follow from them, depend on the supercell's size. In r²SCAN a larger supercell changed 9 of 13 tested states' relaxation volumes in this host by 12 to 36%.", "At the charge +2: In the search this pair lay above its separated parts at every Fermi level, so it isn't bound, and would last only while they can't move."], "host_crystal": {"space_group": "Fd-3m", "a_b_c_Å": {"HSE06": [5.686, 5.686, 5.686], "DD-r²SCAN": [5.667, 5.667, 5.667], "r²SCAN": [5.676, 5.676, 5.676]}, "volume_per_atom_Å3": {"HSE06": 22.98, "DD-r²SCAN": 22.75, "r²SCAN": 22.86}, "bulk_modulus_GPa": {"HSE06": 72, "DD-r²SCAN": 74, "r²SCAN": 72}, "elastic_constants_in_HSE06_GPa": {"C11": 128, "C12": 44, "C44": 68}, "band_gap_eV": {"HSE06": 0.74, "DD-r²SCAN": 0.67, "r²SCAN": 0.43}, "gap_under_pressure_meV_per_GPa": {"HSE06": 50.6, "DD-r²SCAN": 48.3, "r²SCAN": 46.5}, "dipole_to_add_per_unit_charge_for_the_conduction_band_in_HSE06_eV": [3.7, 3.7, 3.7, 0.0, 0.0, 0.0]}, "states": [{"charge": 2, "net_spin_μB": 0, "structure_in_HSE06": {"point_group_within_0.04_Å": "-3m", "in_words": "One Bi has 3 Ge at 2.69 Å and 1 Bi at 2.90 Å, and lies 0.22 Å from a site of Ge, which in the perfect crystal has 4 neighbours at a mean 2.46 Å. A second has the same distances.", "nearest_atoms_Å": ["Bi -0.84 0.84 -0.84", "Bi 0.84 -0.84 0.84", "Ge -2.30 2.30 0.88", "Ge 2.31 -2.31 -0.87", "Ge -0.87 -2.31 2.31", "Ge 2.31 0.88 2.31", "Ge -2.30 -0.88 -2.30", "Ge 0.88 2.30 -2.30"]}, "Bader_charges_and_volumes_in_HSE06": "Bi +0.00 e and 33.1 Å³; Bi +0.00 e and 33.1 Å³", "elastic_dipole_eV": {"HSE06": [15.7, 15.7, 15.7, 0.6, -0.6, 0.6], "DD-r²SCAN": [16.6, 16.6, 16.6, 0.6, -0.6, 0.6], "r²SCAN": [16.5, 16.5, 16.5, 0.6, -0.6, 0.6]}, "relaxation_volume_Å3": {"HSE06": 34.9, "DD-r²SCAN": 36.0, "r²SCAN": 36.8}, "relaxation_volume_with_the_Fermi_level_at_the_conduction_band_Å3": {"HSE06": 51.1, "DD-r²SCAN": 51.5, "r²SCAN": 51.7}, "slopes_of_the_formation_energy": {"meV_per_%_of_biaxial_strain": {"(0 0 1), (0 1 0), (1 0 0)": {"HSE06": -205, "DD-r²SCAN": -216, "r²SCAN": -215}}, "meV_per_%_of_strain_under_uniaxial_stress": {"[1 1 0], [1 0 -1], [0 1 1]": {"HSE06": -106, "DD-r²SCAN": -112, "r²SCAN": -111}, "[1 -1 0], [1 0 1], [0 1 -1]": {"HSE06": -94, "DD-r²SCAN": -100, "r²SCAN": -99}}}}, {"charge": 0, "net_spin_μB": 0, "structure_in_HSE06": {"point_group_within_0.04_Å": "3m", "in_words": "One Bi has 3 Ge at 2.71 Å, and lies 0.35 Å from a site of Ge, which in the perfect crystal has 4 neighbours at a mean 2.46 Å. One Bi lies between the sites, with 3 Ge at 2.66 Å. A site of Ge, which in the perfect crystal has 4 neighbours at a mean 2.46 Å, is empty, with 1 Bi at 2.11 Å and 3 Ge at 2.77 Å from its middle. The host's other largest moves are Ge by 0.31 Å, Ge by 0.31 Å and Ge by 0.31 Å.", "nearest_atoms_Å": ["Bi -1.06 -1.06 1.06", "Bi 0.89 0.89 -0.89", "Ge 1.74 -1.48 -1.74", "Ge -1.48 1.74 -1.74", "Ge 1.74 1.74 1.48", "Ge 0.20 -2.75 2.75", "Ge -2.75 0.20 2.75", "Ge -2.75 -2.75 -0.20"]}, "Bader_charges_and_volumes_in_HSE06": "Bi +0.14 e and 33.8 Å³; Bi +0.07 e and 29.1 Å³", "elastic_dipole_eV": {"HSE06": [14.1, 14.1, 14.1, 1.0, 1.0, -1.0], "DD-r²SCAN": [14.9, 14.9, 14.9, 1.1, 1.1, -1.1], "r²SCAN": [14.8, 14.8, 14.8, 1.3, 1.3, -1.3]}, "relaxation_volume_Å3": {"HSE06": 31.2, "DD-r²SCAN": 32.5, "r²SCAN": 33.1}, "slopes_of_the_formation_energy": {"meV_per_%_of_biaxial_strain": {"(0 0 1), (0 1 0), (1 0 0)": {"HSE06": -184, "DD-r²SCAN": -195, "r²SCAN": -193}}, "meV_per_%_of_strain_under_uniaxial_stress": {"[1 1 0], [1 0 -1], [0 1 -1]": {"HSE06": -80, "DD-r²SCAN": -84, "r²SCAN": -81}, "[1 -1 0], [0 1 1], [1 0 1]": {"HSE06": -100, "DD-r²SCAN": -107, "r²SCAN": -108}}}}], "levels": [{"transition": "(+2/0)", "above_the_valence_band_eV": {"HSE06": 0.43, "DD-r²SCAN": 0.38, "r²SCAN": 0.25}, "growth_of_its_distance_from_the_valence_band_meV_per_GPa": {"HSE06": -12, "DD-r²SCAN": -11, "r²SCAN": -12}, "growth_of_its_distance_from_the_conduction_band_meV_per_GPa": {"HSE06": 62, "DD-r²SCAN": 59, "r²SCAN": 58}}], "agreement_of_the_methods": "Each of the defect's volumes and slopes has 3 methods. Of the 11 that aren't close to zero, they agree on every sign, and their range is a median 5% of the largest size. They agree on the order of the charges' volumes.", "series_in_HSE06": {"hydrostatic_pressure": {"volume_change_%": [-1.5, 0.0, 1.5], "pressure_GPa": [1.13, 0.0, -1.04], "band_gap_eV": [0.796, 0.74, 0.686], "charge_+2": {"change_in_formation_energy_meV": [238, 0, -230], "the_same_at_the_conduction_band_meV": [349, 0, -339], "mean_distance_from_Bi_to_its_3_nearest_Ge_Å": [2.678, 2.69, 2.702]}, "charge_0": {"change_in_formation_energy_meV": [213, 0, -209], "mean_distance_from_Bi_to_its_3_nearest_Ge_Å": [2.675, 2.685, 2.696]}, "(+2/0)_above_the_valence_band_eV": [0.419, 0.432, 0.442]}, "biaxial_strain_on_(0 0 1)_unless_another_is_named": {"strain_%": [-2.0, -1.0, 0.0, 1.0, 2.0], "stress_GPa": [-3.05, -1.47, 0.0, 1.36, 2.62], "volume_change_per_unit_strain": 1.3, "band_gap_eV": [0.715, 0.735, 0.74, 0.598, 0.45], "rise_of_the_valence_top_beyond_its_mean_slope_meV": [101, 48, 0, 91, 179], "what_spin–orbit_coupling_would_add_to_that_rise_meV": [1, 0, 0, -35, -54], "charge_+2": {"change_in_formation_energy_meV": [611, 300, 0, -21, -48], "the_same_at_the_conduction_band_meV": [560, 289, 0, -306, -629], "mean_distance_from_Bi_to_its_3_nearest_Ge_Å": [2.67, 2.68, 2.69, 2.701, 2.712]}, "charge_0": {"change_in_formation_energy_meV": [352, 180, 0, -187, -382], "mean_distance_from_Bi_to_its_3_nearest_Ge_Å": [2.669, 2.676, 2.685, 2.695, 2.703]}, "(+2/0)_above_the_valence_band_eV": [0.302, 0.371, 0.432, 0.349, 0.265]}, "uniaxial_stress_along_[1 1 0]_unless_another_is_named": {"strain_%": [-1.0, 0.0, 1.0], "stress_GPa": [-1.42, 0.0, 1.35], "volume_change_per_unit_strain": 0.64, "band_gap_eV": [0.639, 0.74, 0.616], "rise_of_the_valence_top_beyond_its_mean_slope_meV": [68, 0, 44], "what_spin–orbit_coupling_would_add_to_that_rise_meV": [-27, 0, -12], "charge_+2": {"direction": ["[1 -1 0]", null, "[1 1 0]"], "change_in_formation_energy_meV": [229, 0, -19], "the_same_at_the_conduction_band_meV": [26, 0, -268], "mean_distance_from_Bi_to_its_3_nearest_Ge_Å": [2.687, 2.69, 2.697]}, "charge_0": {"direction": ["[1 1 0]", null, "[1 -1 0]"], "change_in_formation_energy_meV": [76, 0, -104], "mean_distance_from_Bi_to_its_3_nearest_Ge_Å": [2.683, 2.685, 2.692]}, "(+2/0)_above_the_valence_band_eV": [0.355, 0.432, 0.389]}}, "run_times": ["HSE06 relaxation and search for lower states of the perfect supercell, in the DFT code (256 atoms): 84 s on one H200.", "HSE06 relaxation and search for lower states, in the DFT code, 2 runs (256 atoms): 94 to 110 s each on one H100.", "HSE06 relaxations and searches for lower states under strain of the perfect supercell, in the DFT code, 4 runs (256 atoms): 146 to 266 s each on one H200.", "HSE06 relaxations and searches for lower states under strain, in the DFT code, 2 runs (256 atoms): 656 to 670 s each on one H100.", "DD-r²SCAN relaxation and search for lower states of the perfect supercell, in the DFT code (256 atoms): 108 s on one H200.", "DD-r²SCAN relaxation and search for lower states, in the DFT code, 2 runs (256 atoms): 112 to 115 s each on one H100.", "r²SCAN relaxation and search for lower states of the perfect supercell, in the DFT code (256 atoms): 252 s on 32 vCPUs (AMD EPYC).", "r²SCAN relaxation and search for lower states, in the DFT code, 2 runs (256 atoms): 524 to 572 s each on 32 vCPUs (AMD EPYC 9755)."]}